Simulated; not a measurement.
{"series": "The (22-41) twin boundary in WC type crystals", "what_changes": "the crystal", "about": "These values are gathered from the members' own records, and the series may have further members that aren't given here. A pair of members is compared in the methods that have both. The methods disagree on it if two put it in opposite orders, each by more than any stated margin, and it's otherwise too close to tell if one is within that margin. Signs are counted likewise. A percentage is null where the mean size is within the margin. Agreement between methods doesn't show that they're right.", "quantities": [{"quantity": "the boundary's energy, in J/m²", "methods_and_checks": ["DFT at 0 K in the DFT code, on the lowest form that a search with potentials found, but for any that was set aside. r²SCAN relaxed it, and PBEsol and RPBE are single points, scaled to their own bulk volumes. The boundary has the crystal's own composition. The parted faces keep the boundary's repeat, with no larger reconstruction, and may keep part of the boundary. A larger repeat or a further search may find a weaker cut. Our energies of conducting compounds' boundaries have no lab check, as we found no usable measurement."], "members": [{"member": "MoP", "r²SCAN": 1.886, "PBEsol": 1.928, "RPBE": 1.692}, {"member": "TaN", "r²SCAN": 3.107, "PBEsol": 3.079, "RPBE": 2.682}, {"member": "WC", "r²SCAN": 4.178, "PBEsol": 4.205, "RPBE": 3.84}], "agreement": {"margin": 0.02, "all methods": {"on_each_member's_sign": {"agree": 3, "disagree": 0}, "on_each_pair's_order": {"agree": 3, "disagree": 0}}, "PBEsol against r²SCAN": {"on_each_member's_sign": {"agree": 3, "disagree": 0}, "on_each_pair's_order": {"agree": 3, "disagree": 0}, "mean_difference": 0.0137, "mean_absolute_difference_as_percent_of_the_mean_size": 1.1, "mean_absolute_difference_in_changes_between_members_as_percent_of_their_mean_size": 3.1}, "RPBE against r²SCAN": {"on_each_member's_sign": {"agree": 3, "disagree": 0}, "on_each_pair's_order": {"agree": 3, "disagree": 0}, "mean_difference": -0.319, "mean_absolute_difference_as_percent_of_the_mean_size": 10.4, "mean_absolute_difference_in_changes_between_members_as_percent_of_their_mean_size": 10.1}}}, {"quantity": "the work of separation, in J/m²", "methods_and_checks": ["DFT at 0 K in the DFT code, on the lowest form that a search with potentials found, but for any that was set aside. r²SCAN relaxed it, and PBEsol and RPBE are single points, scaled to their own bulk volumes. The boundary has the crystal's own composition. The parted faces keep the boundary's repeat, with no larger reconstruction, and may keep part of the boundary. A larger repeat or a further search may find a weaker cut. Our energies of conducting compounds' boundaries have no lab check, as we found no usable measurement."], "members": [{"member": "MoP", "r²SCAN": 3.15, "PBEsol": 3.56, "RPBE": 2.64}, {"member": "TaN", "r²SCAN": 3.74, "PBEsol": 3.99, "RPBE": 3.01}, {"member": "WC", "r²SCAN": 4.48, "PBEsol": 4.81, "RPBE": 3.73}], "agreement": {"margin": 0.04, "all methods": {"on_each_member's_sign": {"agree": 3, "disagree": 0}, "on_each_pair's_order": {"agree": 3, "disagree": 0}}, "PBEsol against r²SCAN": {"on_each_member's_sign": {"agree": 3, "disagree": 0}, "on_each_pair's_order": {"agree": 3, "disagree": 0}, "mean_difference": 0.33, "mean_absolute_difference_as_percent_of_the_mean_size": 8.7, "mean_absolute_difference_in_changes_between_members_as_percent_of_their_mean_size": 12.0}, "RPBE against r²SCAN": {"on_each_member's_sign": {"agree": 3, "disagree": 0}, "on_each_pair's_order": {"agree": 3, "disagree": 0}, "mean_difference": -0.663, "mean_absolute_difference_as_percent_of_the_mean_size": 17.5, "mean_absolute_difference_in_changes_between_members_as_percent_of_their_mean_size": 18.0}}}, {"quantity": "the excess volume, in Å³/Å²", "methods_and_checks": ["DFT at 0 K in the DFT code, on the lowest form that a search with potentials found, but for any that was set aside. r²SCAN relaxed it, and PBEsol and RPBE are single points, scaled to their own bulk volumes. The boundary has the crystal's own composition. The parted faces keep the boundary's repeat, with no larger reconstruction, and may keep part of the boundary. A larger repeat or a further search may find a weaker cut. Our energies of conducting compounds' boundaries have no lab check, as we found no usable measurement."], "members": [{"member": "MoP", "r²SCAN": 0.34}, {"member": "TaN", "r²SCAN": 0.35}, {"member": "WC", "r²SCAN": 0.27}]}]}